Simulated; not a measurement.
{"series": "Selective deposition: RuCp₂ [bis(cyclopentadienyl)ruthenium] on a layer of AcOH [acetic acid] on each surface", "what_changes": "the surface", "about": "These values are gathered from the members' own records, and the series may have further members that aren't given here. A pair of members is compared in the methods that have both. The methods disagree on it if two put it in opposite orders, each by more than any stated margin, and it's otherwise too close to tell if one is within that margin. Signs are counted likewise. A percentage is null where the mean size is within the margin. Agreement between methods doesn't show that they're right.", "quantities": [{"quantity": "the whole precursor's adsorption energy on the full layer, in eV", "methods_and_checks": ["Plane-wave PAW DFT on slabs in the DFT code. Learned potentials proposed the structures, r²SCAN+rVV10 converged them, and any other method is a single point on those. Energies have no zero-point terms. Each member has the fastest of its searched reactions, by transition-state theory at 250 °C and 10 Pa, so the sort can change along the series. A product can fall back until its by-product leaves, or until a further step uses it up, which is assumed to take a second. An H atom that splits off an arriving molecule on a metal is assumed not to return. The layer is one packing in a small periodic cell, on an ideal slab, and a missing molecule repeats in every cell. A real layer has a range of gaps, and boundaries and dirt, and can spread aside to make room. A co-reactant can also change it, as by hydrolysing a silane's remaining ligands. So these numbers don't say whether a real film grows. No barrier in a layer has been checked against a measurement. Forty cases on layers were searched again, from another seed and with twice the effort. In r²SCAN+rVV10, 76 bound states moved by 0.06 eV on average (5% of the binding), and three were lower by 0.2 to 0.9 eV. 126 reactions' tops moved by 0.15 eV (13% of their mean distance from the gas's level): 12 were lower by 0.2 to 1.3 eV, and 14 higher by 0.2 to 1.0. So the fastest rate at 250 °C moved over a hundredfold on 17 of 75 faces. Both searches share their potentials and their rules for sites, and can miss the same path. These are calculated steps on ideal slabs, and no forecast of whether or where a film grows, even where the methods agree. A rule that we built on such steps called 22 of 50 published cases of selective deposition rightly (44%), where always saying “no selectivity” gets 25."], "members": [{"member": "amorphous SiO₂ with 4.1 OH per nm²", "r²SCAN+rVV10": -0.68, "rev-vdW-DF2": -0.59, "optB88-vdW": -0.86, "HSE06-D3(BJ)": -0.7, "ωB97M-V": -0.75}, {"member": "amorphous Si₃N₄ with 4.3 NH₂ and 4.3 NH per nm²", "r²SCAN+rVV10": -0.76, "rev-vdW-DF2": -0.67, "optB88-vdW": -0.94, "HSE06-D3(BJ)": -0.81, "ωB97M-V": -0.87}, {"member": "bare Cu(111)", "r²SCAN+rVV10": -0.45, "rev-vdW-DF2": -0.36, "optB88-vdW": -0.55}, {"member": "bare Ru(0001)", "r²SCAN+rVV10": -0.38, "rev-vdW-DF2": -0.32, "optB88-vdW": -0.47}, {"member": "bare TiN(100)", "r²SCAN+rVV10": -0.55, "rev-vdW-DF2": -0.41, "optB88-vdW": -0.63}, {"member": "methylated amorphous SiO₂ (a model of SiOCH), with 2.8 Si–CH₃ and 1.4 OH per nm²", "r²SCAN+rVV10": -0.57, "rev-vdW-DF2": -0.51, "optB88-vdW": -0.73, "HSE06-D3(BJ)": -0.65, "ωB97M-V": -0.63}], "agreement": {"margin": 0.1, "all methods": {"on_each_member's_sign": {"agree": 6, "disagree": 0}, "on_each_pair's_order": {"agree": 9, "disagree": 0, "too_close_to_tell": 6}}, "rev-vdW-DF2 against r²SCAN+rVV10": {"on_each_member's_sign": {"agree": 6, "disagree": 0}, "on_each_pair's_order": {"agree": 9, "disagree": 0, "too_close_to_tell": 6}, "mean_difference": 0.0883, "mean_absolute_difference_as_percent_of_the_mean_size": 15.6, "mean_absolute_difference_in_changes_between_members_as_percent_of_their_mean_size": 18.8}, "optB88-vdW against r²SCAN+rVV10": {"on_each_member's_sign": {"agree": 6, "disagree": 0}, "on_each_pair's_order": {"agree": 11, "disagree": 0, "too_close_to_tell": 4}, "mean_difference": -0.132, "mean_absolute_difference_as_percent_of_the_mean_size": 23.3, "mean_absolute_difference_in_changes_between_members_as_percent_of_their_mean_size": 31.8}, "HSE06-D3(BJ) against r²SCAN+rVV10": {"on_each_member's_sign": {"agree": 3, "disagree": 0}, "on_each_pair's_order": {"agree": 1, "disagree": 0, "too_close_to_tell": 2}, "mean_difference": -0.05, "mean_absolute_difference_as_percent_of_the_mean_size": 7.5, "mean_absolute_difference_in_changes_between_members_as_percent_of_their_mean_size": 31.6}, "ωB97M-V against r²SCAN+rVV10": {"on_each_member's_sign": {"agree": 3, "disagree": 0}, "on_each_pair's_order": {"agree": 2, "disagree": 0, "too_close_to_tell": 1}, "mean_difference": -0.08, "mean_absolute_difference_as_percent_of_the_mean_size": 11.9, "mean_absolute_difference_in_changes_between_members_as_percent_of_their_mean_size": 26.3}}}, {"quantity": "the energy of the fastest reaction's top on the full layer, from the reactants, in eV", "methods_and_checks": ["Plane-wave PAW DFT on slabs in the DFT code. Learned potentials proposed the structures, r²SCAN+rVV10 converged them, and any other method is a single point on those. Energies have no zero-point terms. Each member has the fastest of its searched reactions, by transition-state theory at 250 °C and 10 Pa, so the sort can change along the series. A product can fall back until its by-product leaves, or until a further step uses it up, which is assumed to take a second. An H atom that splits off an arriving molecule on a metal is assumed not to return. The layer is one packing in a small periodic cell, on an ideal slab, and a missing molecule repeats in every cell. A real layer has a range of gaps, and boundaries and dirt, and can spread aside to make room. A co-reactant can also change it, as by hydrolysing a silane's remaining ligands. So these numbers don't say whether a real film grows. No barrier in a layer has been checked against a measurement. Forty cases on layers were searched again, from another seed and with twice the effort. In r²SCAN+rVV10, 76 bound states moved by 0.06 eV on average (5% of the binding), and three were lower by 0.2 to 0.9 eV. 126 reactions' tops moved by 0.15 eV (13% of their mean distance from the gas's level): 12 were lower by 0.2 to 1.3 eV, and 14 higher by 0.2 to 1.0. So the fastest rate at 250 °C moved over a hundredfold on 17 of 75 faces. Both searches share their potentials and their rules for sites, and can miss the same path. These are calculated steps on ideal slabs, and no forecast of whether or where a film grows, even where the methods agree. A rule that we built on such steps called 22 of 50 published cases of selective deposition rightly (44%), where always saying “no selectivity” gets 25."], "members": [{"member": "amorphous SiO₂ with 4.1 OH per nm²", "note": "O–H* + RuCp₂ → O–Ru(C₅H₅)* + CpH.", "r²SCAN+rVV10": 2.54, "rev-vdW-DF2": 2.66, "optB88-vdW": 2.29, "HSE06-D3(BJ)": 2.88, "ωB97M-V": 2.78}, {"member": "amorphous Si₃N₄ with 4.3 NH₂ and 4.3 NH per nm²", "note": "N–H* + RuCp₂ → N–Ru(C₅H₅)* + CpH.", "r²SCAN+rVV10": 2.59, "rev-vdW-DF2": 2.74, "optB88-vdW": 2.39, "HSE06-D3(BJ)": 2.82, "ωB97M-V": 2.76}, {"member": "bare Cu(111)", "note": "The clean face's reaction RuCp₂ → Ru(C₅H₅)* + C₅H₅* wasn't searched here. The products of scission of one of its C–H bonds didn't keep their bonds as DFT relaxed them. The products of an attack at the O that anchors the inhibitor, with a ligand going to the face's Cu didn't keep their bonds as DFT relaxed them."}, {"member": "bare Ru(0001)", "note": "[C₂H₃O₂]* + RuCp₂ → C₅H₅* + [C₂H₃O₂]Ru(C₅H₅)*, where the inhibitor's group is in square brackets. Its top is a constrained structure, and no saddle.", "r²SCAN+rVV10": 5.7, "rev-vdW-DF2": 6.03, "optB88-vdW": 5.77}, {"member": "bare TiN(100)", "note": "[C₂H₃O₂]* + RuCp₂ → C₅H₅* + [C₂H₃O₂]Ru(C₅H₅)*, where the inhibitor's group is in square brackets. Its top is a constrained structure, and no saddle.", "rev-vdW-DF2": 3.75, "optB88-vdW": 3.41}, {"member": "methylated amorphous SiO₂ (a model of SiOCH), with 2.8 Si–CH₃ and 1.4 OH per nm²", "note": "O–H* + RuCp₂ → O–Ru(C₅H₅)* + CpH.", "r²SCAN+rVV10": 1.96, "rev-vdW-DF2": 1.96, "optB88-vdW": 1.62, "HSE06-D3(BJ)": 2.09, "ωB97M-V": 2.26}]}, {"quantity": "the whole precursor's adsorption energy on the layer with one molecule missing, in eV", "methods_and_checks": ["Plane-wave PAW DFT on slabs in the DFT code. Learned potentials proposed the structures, r²SCAN+rVV10 converged them, and any other method is a single point on those. Energies have no zero-point terms. Each member has the fastest of its searched reactions, by transition-state theory at 250 °C and 10 Pa, so the sort can change along the series. A product can fall back until its by-product leaves, or until a further step uses it up, which is assumed to take a second. An H atom that splits off an arriving molecule on a metal is assumed not to return. The layer is one packing in a small periodic cell, on an ideal slab, and a missing molecule repeats in every cell. A real layer has a range of gaps, and boundaries and dirt, and can spread aside to make room. A co-reactant can also change it, as by hydrolysing a silane's remaining ligands. So these numbers don't say whether a real film grows. No barrier in a layer has been checked against a measurement. Forty cases on layers were searched again, from another seed and with twice the effort. In r²SCAN+rVV10, 76 bound states moved by 0.06 eV on average (5% of the binding), and three were lower by 0.2 to 0.9 eV. 126 reactions' tops moved by 0.15 eV (13% of their mean distance from the gas's level): 12 were lower by 0.2 to 1.3 eV, and 14 higher by 0.2 to 1.0. So the fastest rate at 250 °C moved over a hundredfold on 17 of 75 faces. Both searches share their potentials and their rules for sites, and can miss the same path. These are calculated steps on ideal slabs, and no forecast of whether or where a film grows, even where the methods agree. A rule that we built on such steps called 22 of 50 published cases of selective deposition rightly (44%), where always saying “no selectivity” gets 25."], "members": [{"member": "amorphous SiO₂ with 4.1 OH per nm²", "r²SCAN+rVV10": -0.61, "rev-vdW-DF2": -0.55, "optB88-vdW": -0.83, "HSE06-D3(BJ)": -0.69, "ωB97M-V": -0.7}, {"member": "amorphous Si₃N₄ with 4.3 NH₂ and 4.3 NH per nm²", "r²SCAN+rVV10": -0.85, "rev-vdW-DF2": -0.68, "optB88-vdW": -0.97, "HSE06-D3(BJ)": -0.86, "ωB97M-V": -0.98}, {"member": "bare Cu(111)", "r²SCAN+rVV10": -0.64, "rev-vdW-DF2": -0.5, "optB88-vdW": -0.74}, {"member": "bare Ru(0001)", "r²SCAN+rVV10": -0.51, "rev-vdW-DF2": -0.4, "optB88-vdW": -0.6}, {"member": "bare TiN(100)", "r²SCAN+rVV10": -1.12, "rev-vdW-DF2": -0.92, "optB88-vdW": -1.22}], "agreement": {"margin": 0.1, "all methods": {"on_each_member's_sign": {"agree": 5, "disagree": 0}, "on_each_pair's_order": {"agree": 7, "disagree": 0, "too_close_to_tell": 3}}, "rev-vdW-DF2 against r²SCAN+rVV10": {"on_each_member's_sign": {"agree": 5, "disagree": 0}, "on_each_pair's_order": {"agree": 7, "disagree": 0, "too_close_to_tell": 3}, "mean_difference": 0.136, "mean_absolute_difference_as_percent_of_the_mean_size": 18.2, "mean_absolute_difference_in_changes_between_members_as_percent_of_their_mean_size": 23.3}, "optB88-vdW against r²SCAN+rVV10": {"on_each_member's_sign": {"agree": 5, "disagree": 0}, "on_each_pair's_order": {"agree": 8, "disagree": 0, "too_close_to_tell": 2}, "mean_difference": -0.126, "mean_absolute_difference_as_percent_of_the_mean_size": 16.9, "mean_absolute_difference_in_changes_between_members_as_percent_of_their_mean_size": 19.2}, "HSE06-D3(BJ) against r²SCAN+rVV10": {"on_each_member's_sign": {"agree": 2, "disagree": 0}, "on_each_pair's_order": {"agree": 1, "disagree": 0}, "mean_difference": -0.045, "mean_absolute_difference_as_percent_of_the_mean_size": 6.2, "mean_absolute_difference_in_changes_between_members_as_percent_of_their_mean_size": 29.2}, "ωB97M-V against r²SCAN+rVV10": {"on_each_member's_sign": {"agree": 2, "disagree": 0}, "on_each_pair's_order": {"agree": 1, "disagree": 0}, "mean_difference": -0.11, "mean_absolute_difference_as_percent_of_the_mean_size": 15.1, "mean_absolute_difference_in_changes_between_members_as_percent_of_their_mean_size": 16.7}}}, {"quantity": "the energy of the fastest reaction's top on the layer with one molecule missing, from the reactants, in eV", "methods_and_checks": ["Plane-wave PAW DFT on slabs in the DFT code. Learned potentials proposed the structures, r²SCAN+rVV10 converged them, and any other method is a single point on those. Energies have no zero-point terms. Each member has the fastest of its searched reactions, by transition-state theory at 250 °C and 10 Pa, so the sort can change along the series. A product can fall back until its by-product leaves, or until a further step uses it up, which is assumed to take a second. An H atom that splits off an arriving molecule on a metal is assumed not to return. The layer is one packing in a small periodic cell, on an ideal slab, and a missing molecule repeats in every cell. A real layer has a range of gaps, and boundaries and dirt, and can spread aside to make room. A co-reactant can also change it, as by hydrolysing a silane's remaining ligands. So these numbers don't say whether a real film grows. No barrier in a layer has been checked against a measurement. Forty cases on layers were searched again, from another seed and with twice the effort. In r²SCAN+rVV10, 76 bound states moved by 0.06 eV on average (5% of the binding), and three were lower by 0.2 to 0.9 eV. 126 reactions' tops moved by 0.15 eV (13% of their mean distance from the gas's level): 12 were lower by 0.2 to 1.3 eV, and 14 higher by 0.2 to 1.0. So the fastest rate at 250 °C moved over a hundredfold on 17 of 75 faces. Both searches share their potentials and their rules for sites, and can miss the same path. These are calculated steps on ideal slabs, and no forecast of whether or where a film grows, even where the methods agree. A rule that we built on such steps called 22 of 50 published cases of selective deposition rightly (44%), where always saying “no selectivity” gets 25."], "members": [{"member": "amorphous SiO₂ with 4.1 OH per nm²", "note": "O–H* + RuCp₂ → O–Ru(C₅H₅)* + CpH.", "r²SCAN+rVV10": 1.67, "rev-vdW-DF2": 1.64, "optB88-vdW": 1.28, "HSE06-D3(BJ)": 1.78, "ωB97M-V": 1.94}, {"member": "amorphous Si₃N₄ with 4.3 NH₂ and 4.3 NH per nm²", "note": "N–H* + RuCp₂ → N–Ru(C₅H₅)* + CpH.", "r²SCAN+rVV10": 2.55, "rev-vdW-DF2": 2.67, "optB88-vdW": 2.3, "HSE06-D3(BJ)": 2.78, "ωB97M-V": 2.75}, {"member": "bare Cu(111)", "note": "RuCp₂ → C₁₀H₉Ru* + H*, by C–H scission. Somewhere on its path inhibitors have moved across the face, with no barrier calculated for that.", "r²SCAN+rVV10": 1.74, "rev-vdW-DF2": 2.22, "optB88-vdW": 2.02}, {"member": "bare Ru(0001)", "note": "RuCp₂ → C₁₀H₉Ru* + H*, by C–H scission.", "r²SCAN+rVV10": 2.23, "rev-vdW-DF2": 2.58, "optB88-vdW": 2.48}, {"member": "bare TiN(100)", "note": "RuCp₂ → C₁₀H₉Ru* + H*, by C–H scission, with the H going to the face's N. Its top is a constrained structure, and no saddle. ", "r²SCAN+rVV10": 0.49, "rev-vdW-DF2": 0.64, "optB88-vdW": 0.36}], "agreement": {"margin": 0.1, "all methods": {"on_each_member's_sign": {"agree": 5, "disagree": 0}, "on_each_pair's_order": {"agree": 8, "disagree": 1, "too_close_to_tell": 1}}, "rev-vdW-DF2 against r²SCAN+rVV10": {"on_each_member's_sign": {"agree": 5, "disagree": 0}, "on_each_pair's_order": {"agree": 8, "disagree": 0, "too_close_to_tell": 2}, "mean_difference": 0.214, "mean_absolute_difference_as_percent_of_the_mean_size": 13.0, "mean_absolute_difference_in_changes_between_members_as_percent_of_their_mean_size": 26.7}, "optB88-vdW against r²SCAN+rVV10": {"on_each_member's_sign": {"agree": 5, "disagree": 0}, "on_each_pair's_order": {"agree": 8, "disagree": 1, "too_close_to_tell": 1}, "mean_difference": -0.048, "mean_absolute_difference_as_percent_of_the_mean_size": 15.0, "mean_absolute_difference_in_changes_between_members_as_percent_of_their_mean_size": 39.3}, "HSE06-D3(BJ) against r²SCAN+rVV10": {"on_each_member's_sign": {"agree": 2, "disagree": 0}, "on_each_pair's_order": {"agree": 1, "disagree": 0}, "mean_difference": 0.17, "mean_absolute_difference_as_percent_of_the_mean_size": 8.1, "mean_absolute_difference_in_changes_between_members_as_percent_of_their_mean_size": 13.6}, "ωB97M-V against r²SCAN+rVV10": {"on_each_member's_sign": {"agree": 2, "disagree": 0}, "on_each_pair's_order": {"agree": 1, "disagree": 0}, "mean_difference": 0.235, "mean_absolute_difference_as_percent_of_the_mean_size": 11.1, "mean_absolute_difference_in_changes_between_members_as_percent_of_their_mean_size": 8.0}}}]}